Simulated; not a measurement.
{"series": "Diffusion of Re along the Σ9 (114)[1-10] symmetric tilt boundary of metals", "what_changes": "the host", "about": "These values are gathered from the members' own records, and the series may have further members that aren't given here. A pair of members is compared in the methods that have both. The methods disagree on it if two put it in opposite orders, each by more than any stated margin, and it's otherwise too close to tell if one is within that margin. Signs are counted likewise. A percentage is null where the mean size is within the margin. Agreement between methods doesn't show that they're right.", "quantities": [{"quantity": "activation energy in the easiest direction, in eV", "methods_and_checks": ["r²SCAN forms and saddles in the DFT code, from a learned potential's search, with the other methods as single points on those structures, scaled to their own lattices. They're at 0 K, with one defect in a small periodic cell. Each activation energy counts from the lowest state in its own cell, so a boundary that binds the mover can have a higher one than the crystal and still carry more. H, B, C, N and O were made to travel only as interstitials. This sort missed its lab check, of activation energies in metals. Differences between guests in one metal were off by 0.41 eV, or 148% of their measured size. Differences between metals' self-diffusion were off by 0.50 eV, or 54% of their measured size. Most guests' measurements are of the triple product, which includes segregation, and were compared with the route's top over the guest in the perfect crystal. The median of three of our higher-energy boundaries stood for a polycrystal. Each was taken in its easiest direction, though a real polycrystal needs the harder ones too."], "members": [{"member": "Mo (bcc)", "r²SCAN": 2.58, "PBEsol": 2.55, "RPBE": 2.42}, {"member": "W (bcc)", "r²SCAN": 3.1, "PBEsol": 2.99, "RPBE": 2.91}], "agreement": {"margin": 0.05, "all methods": {"on_each_member's_sign": {"agree": 2, "disagree": 0}, "on_each_pair's_order": {"agree": 1, "disagree": 0}}, "PBEsol against r²SCAN": {"on_each_member's_sign": {"agree": 2, "disagree": 0}, "on_each_pair's_order": {"agree": 1, "disagree": 0}, "mean_difference": -0.07, "mean_absolute_difference_as_percent_of_the_mean_size": 2.5, "mean_absolute_difference_in_changes_between_members_as_percent_of_their_mean_size": 15.4}, "RPBE against r²SCAN": {"on_each_member's_sign": {"agree": 2, "disagree": 0}, "on_each_pair's_order": {"agree": 1, "disagree": 0}, "mean_difference": -0.175, "mean_absolute_difference_as_percent_of_the_mean_size": 6.2, "mean_absolute_difference_in_changes_between_members_as_percent_of_their_mean_size": 5.8}}}, {"quantity": "segregation energy of the lowest state, in eV (negative where it's bound)", "methods_and_checks": ["r²SCAN forms and saddles in the DFT code, from a learned potential's search, with the other methods as single points on those structures, scaled to their own lattices. They're at 0 K, with one defect in a small periodic cell. Each activation energy counts from the lowest state in its own cell, so a boundary that binds the mover can have a higher one than the crystal and still carry more. H, B, C, N and O were made to travel only as interstitials. This sort missed its lab check, of activation energies in metals. Differences between guests in one metal were off by 0.41 eV, or 148% of their measured size. Differences between metals' self-diffusion were off by 0.50 eV, or 54% of their measured size. Most guests' measurements are of the triple product, which includes segregation, and were compared with the route's top over the guest in the perfect crystal. The median of three of our higher-energy boundaries stood for a polycrystal. Each was taken in its easiest direction, though a real polycrystal needs the harder ones too."], "members": [{"member": "Mo (bcc)", "r²SCAN": -0.56, "PBEsol": -0.53, "RPBE": -0.53}, {"member": "W (bcc)", "r²SCAN": -0.77, "PBEsol": -0.73, "RPBE": -0.73}], "agreement": {"margin": 0.05, "all methods": {"on_each_member's_sign": {"agree": 2, "disagree": 0}, "on_each_pair's_order": {"agree": 1, "disagree": 0}}, "PBEsol against r²SCAN": {"on_each_member's_sign": {"agree": 2, "disagree": 0}, "on_each_pair's_order": {"agree": 1, "disagree": 0}, "mean_difference": 0.035, "mean_absolute_difference_as_percent_of_the_mean_size": 5.3, "mean_absolute_difference_in_changes_between_members_as_percent_of_their_mean_size": 4.8}, "RPBE against r²SCAN": {"on_each_member's_sign": {"agree": 2, "disagree": 0}, "on_each_pair's_order": {"agree": 1, "disagree": 0}, "mean_difference": 0.035, "mean_absolute_difference_as_percent_of_the_mean_size": 5.3, "mean_absolute_difference_in_changes_between_members_as_percent_of_their_mean_size": 4.8}}}, {"quantity": "activation energy in the easiest direction less the perfect crystal's, in eV", "methods_and_checks": ["r²SCAN forms and saddles in the DFT code, from a learned potential's search, with the other methods as single points on those structures, scaled to their own lattices. They're at 0 K, with one defect in a small periodic cell. Each activation energy counts from the lowest state in its own cell, so a boundary that binds the mover can have a higher one than the crystal and still carry more. H, B, C, N and O were made to travel only as interstitials. This sort missed its lab check, of activation energies in metals. Differences between guests in one metal were off by 0.41 eV, or 148% of their measured size. Differences between metals' self-diffusion were off by 0.50 eV, or 54% of their measured size. Most guests' measurements are of the triple product, which includes segregation, and were compared with the route's top over the guest in the perfect crystal. The median of three of our higher-energy boundaries stood for a polycrystal. Each was taken in its easiest direction, though a real polycrystal needs the harder ones too."], "members": [{"member": "Mo (bcc)", "r²SCAN": -1.99, "PBEsol": -1.77, "RPBE": -1.63}, {"member": "W (bcc)", "r²SCAN": -2.21, "PBEsol": -1.94, "RPBE": -1.76}], "agreement": {"margin": 0.05, "all methods": {"on_each_member's_sign": {"agree": 2, "disagree": 0}, "on_each_pair's_order": {"agree": 1, "disagree": 0}}, "PBEsol against r²SCAN": {"on_each_member's_sign": {"agree": 2, "disagree": 0}, "on_each_pair's_order": {"agree": 1, "disagree": 0}, "mean_difference": 0.245, "mean_absolute_difference_as_percent_of_the_mean_size": 11.7, "mean_absolute_difference_in_changes_between_members_as_percent_of_their_mean_size": 22.7}, "RPBE against r²SCAN": {"on_each_member's_sign": {"agree": 2, "disagree": 0}, "on_each_pair's_order": {"agree": 1, "disagree": 0}, "mean_difference": 0.405, "mean_absolute_difference_as_percent_of_the_mean_size": 19.3, "mean_absolute_difference_in_changes_between_members_as_percent_of_their_mean_size": 40.9}}}, {"quantity": "activation energy of that mover's dilute flux in the easiest direction less the perfect crystal's, in eV (with the segregation energy counted)", "methods_and_checks": ["r²SCAN forms and saddles in the DFT code, from a learned potential's search, with the other methods as single points on those structures, scaled to their own lattices. They're at 0 K, with one defect in a small periodic cell. Each activation energy counts from the lowest state in its own cell, so a boundary that binds the mover can have a higher one than the crystal and still carry more. H, B, C, N and O were made to travel only as interstitials. This sort missed its lab check, of activation energies in metals. Differences between guests in one metal were off by 0.41 eV, or 148% of their measured size. Differences between metals' self-diffusion were off by 0.50 eV, or 54% of their measured size. Most guests' measurements are of the triple product, which includes segregation, and were compared with the route's top over the guest in the perfect crystal. The median of three of our higher-energy boundaries stood for a polycrystal. Each was taken in its easiest direction, though a real polycrystal needs the harder ones too."], "members": [{"member": "Mo (bcc)", "r²SCAN": -2.55, "PBEsol": -2.3, "RPBE": -2.15}, {"member": "W (bcc)", "r²SCAN": -2.98, "PBEsol": -2.67, "RPBE": -2.48}], "agreement": {"margin": 0.05, "all methods": {"on_each_member's_sign": {"agree": 2, "disagree": 0}, "on_each_pair's_order": {"agree": 1, "disagree": 0}}, "PBEsol against r²SCAN": {"on_each_member's_sign": {"agree": 2, "disagree": 0}, "on_each_pair's_order": {"agree": 1, "disagree": 0}, "mean_difference": 0.28, "mean_absolute_difference_as_percent_of_the_mean_size": 10.1, "mean_absolute_difference_in_changes_between_members_as_percent_of_their_mean_size": 14.0}, "RPBE against r²SCAN": {"on_each_member's_sign": {"agree": 2, "disagree": 0}, "on_each_pair's_order": {"agree": 1, "disagree": 0}, "mean_difference": 0.45, "mean_absolute_difference_as_percent_of_the_mean_size": 16.3, "mean_absolute_difference_in_changes_between_members_as_percent_of_their_mean_size": 23.3}}}]}